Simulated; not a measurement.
{"material": "P6₃/mmc Co(10-11) on I4/mmm CaO₂(001)", "family": "metals on semiconductors and insulators", "design": {"substrate": "CaO2", "film": "Co", "fit": 1}, "method": "One abrupt interface between two stoichiometric slabs in vacuum, at 0 K, with the film strained to the substrate. Indices are on the axes of each space group's standard setting. Each crystal was relaxed beforehand in r²SCAN+rVV10 in VASP. The learned potential PET-MAD ranked its faces and endings, and with D3 chose the arrangement, and but for magnetic metals and some other magnets set the film's thinning and inner displacements and each slab's far face, which DFT holds as they are. r²SCAN+rVV10 in our DFT code (PAW, 480 eV, dipole correction) relaxed up to 6 Å on each side of the interface, and the same atoms of each slab alone, for up to three pairs of endings. The values are those of the pair with the highest work of separation less the cost of its two cuts, which is the potential's less what the bare slabs gain in DFT. Band edges are those of the unstrained bulk crystals in HSE06, plus any spin–orbit shift from r²SCAN in VASP, lined up by the atoms' potentials in each slab's middle, and followed to the interface along any field there.", "check_against_measurements": {"summary": "The barriers were compared with published measurements on 249 pairs, whatever face was measured and with a pair's two barriers related by its measured gap, and were 0.45 eV off for electrons and 0.53 for holes (root mean square), with the largest misses on wide gaps. Their differences between two substrates under one metal beat predicting none, though for electrons only narrowly without the gaps of over 5 eV, but those between two metals on one substrate didn't: they were 0.44 eV off against 0.38, though 70% of those measured at 0.2 eV or more had the right sign. The works were compared with those of 62 pairs, mostly from liquid drops on ceramics or glass and then raised by 28% (the median by which the solid metals' calculated surface energies exceed their liquids' measured surface tensions), and were 0.76 J/m² too high on average, most of all on nitrides, SiC and diamond, and their differences were worse than predicting none (1.04 against 0.54 J/m²). The dipole is unchecked. Where two metals' barriers were calculated to differ by 0.65 eV or more, the measured difference was typically a third of that, so a ranking of metals is the calculation's, and may not hold in real contacts. The 25 electron barriers that were calculated at 0.6 eV or less, with 1.5 eV or more for holes, were 0.5 eV too low on average. About a fifth of the library was added after this comparison: most of its magnets, ordered alloys and semimetals, every crystal of over 24 atoms, and those with Pr, Nd or a noble gas. Eleven electron barriers with those metals, seven of them Cr's, were then 0.77 eV off, or 0.43 without Cr on BN, which was 2.2 eV too low. Three more were stopped unfinished.", "properties": {"electron barrier": {"bar": "missed, with an error in a change of substrate of 0.63 eV, against a bar of 0.40 and 1.31 for predicting no change", "least_change_taken_as_resolved": "0.65 eV"}, "hole barrier": {"bar": "missed, with an error in a change of substrate of 0.80 eV, against a bar of 0.40 and 1.71 for predicting no change", "least_change_taken_as_resolved": "0.8 eV"}}, "failed": {"a barrier's change between two metals on one substrate": "an error of 0.44 eV, against a bar of 0.40 and 0.38 for predicting no change", "work of separation": "an error in a change of 1.04 J/m², against a bar of 0.45 and 0.54 for predicting no change"}}, "known_limit": "Against measurements of liquid metals on crystals with a gap, this method's works of separation did worse than predicting no change. They are those of ideal, clean faces, and can be many times the measured ones, above all on diamond, SiC and nitrides. Our DFT code often warns that a k-mesh, which is shifted off Γ, lacks the crystal's symmetry. For 107 bulk crystals with that warning, the HSE06 gaps were within 0.1 eV of VASP's. Its effect on the slabs is untested.", "warnings": ["Nothing tests how far the two crystals would react in time, or whether this interface could be grown. Other faces, endings or oxygen contents can give very different values."], "caution": "Some of these results are doubtful; see the notes after them.", "substrate": {"formula": "CaO2", "space_group": "I4/mmm", "lattice_lengths_A": [3.273, 3.273, 6.634], "face": "(001)", "cells_in_the_ending": 1, "outer_planes_before_relaxing": "O, Ca at 0.8 Å, O at 1.5 Å", "on_the_relaxed_bare_face": "each element's outermost atom lies at a depth of 0.0 Å for O and 0.8 Å for Ca", "hse06_gap_eV": 5.11, "r2scan_rvv10_gap_without_spin_orbit_coupling_eV": 3.51, "spin_orbit_coupling_included": false, "bare_ionisation_energy_eV": 6.45, "bare_electron_affinity_eV": 1.34}, "film": {"formula": "Co", "space_group": "P6_3/mmc", "lattice_lengths_A": [2.466, 2.466, 4.003], "face": "(10-11)", "cells_in_the_ending": 1, "outer_planes_before_relaxing": "Co, Co at 0.3 Å, Co at 1.9 Å, Co at 2.2 Å", "note": "The lattice lengths are the unstrained crystal's, and the bare levels the strained film's.", "bare_work_function_eV": 5.02}, "fit": "3 cells of Co(10-11) on 3 of CaO₂(001), with [2-1-1-3] along [110], in 32.1 Å² and 96 atoms; the film is strained by +0.8% and −5.0% in the plane and +2.3% along its normal", "values": {"electron_barrier_eV": 4.33, "hole_barrier_eV": 0.78, "work_of_separation_J_per_m2": 4.39, "shortest_distance_across_A": 1.83, "interface_dipole_eV": -0.65}, "standard_errors": {"electron_barrier_eV": 0.2, "hole_barrier_eV": 0.2, "interface_dipole_eV": 0.2}, "definitions": {"electron_barrier_eV": "The substrate's conduction edge less the Fermi level.", "hole_barrier_eV": "The Fermi level less the substrate's valence edge.", "work_of_separation_J_per_m2": "The energy to part the interface into two relaxed slabs, with the film still strained.", "shortest_distance_across_A": "The shortest distance between an atom of the substrate and one of the film.", "interface_dipole_eV": "How far joining raises the film's levels against the substrate's, from where a common vacuum level puts them.", "standard_errors": "Rough allowances for tied endings, a field in a slab, charge in r²SCAN's bands or a semimetal's gap on the k-mesh. They aren't statistical, and leave out the method's own error."}, "search": ["the learned potential PET-MAD, with D3's dispersion, relaxed 32 placings, and has a work of separation of 4.08 J/m² for this one", "CaO₂ ends, before relaxing and in one cell of its face, in O, Ca at 0.8 Å, O at 1.5 Å", "Co ends, before relaxing and in one cell of its face, in Co, Co at 0.3 Å, Co at 1.9 Å, Co at 2.2 Å", "the potential has no spin, and was given Ni in place of Co", "in the search, ferromagnetic Co kept its bulk's structure throughout"], "other_endings": [], "bonding": "shortest distance across 1.83 Å (Co–O, the film's atom first); contacts within 1.17 times their covalent radii and 0.7 Å of both atoms' shortest: Co–O 31.1 per nm² at 1.83–2.04 Å", "structure": {"cell_A": [[3.273, 3.273, 0.0], [-6.546, 3.273, 0.0], [0.0, 0.0, 46.08]], "symbols": "O Ca O O Ca O O Ca O O Ca O O Ca O O Ca O O Ca O O Ca O O Ca O O Ca O O Ca O O Ca O O Ca O O Ca O O Ca O O Ca O O Ca O O Ca O Co Co Co Co Co Co Co Co Co Co Co Co Co Co Co Co Co Co Co Co Co Co Co Co Co Co Co Co Co Co Co Co Co Co Co Co Co Co Co Co Co Co", "substrate_atoms": 54, "positions_from_the_learned_potential_A": [[-3.28, 3.26, 6.91], [-1.64, 4.9, 7.73], [-3.27, 3.27, 8.42], [-1.65, 4.91, 10.27], [-3.28, 3.27, 11.03], [-1.64, 4.91, 11.77], [-3.27, 3.27, 13.58], [-1.64, 4.91, 14.33], [-3.27, 3.27, 15.08], [-1.64, 4.91, 16.9], [-3.27, 3.27, 17.65], [-1.64, 4.91, 18.4], [-3.27, 3.27, 20.21], [-1.83, 4.92, 21.15], [-3.52, 3.28, 21.66], [-1.79, 4.92, 23.71], [-3.43, 3.28, 23.96], [0.56, 3.28, 26.23], [-3.28, 6.54, 6.91], [-4.91, 4.9, 7.73], [-3.27, 6.54, 8.42], [1.62, 1.64, 10.27], [3.26, 3.27, 11.03], [1.64, 1.64, 11.77], [0.0, 0.0, 13.58], [1.64, 1.64, 14.33], [0.0, 0.0, 15.08], [1.64, 1.64, 16.9], [0.0, 0.0, 17.65], [1.64, 1.64, 18.4], [0.0, 0.0, 20.21], [1.44, 1.64, 21.19], [3.02, 3.27, 21.67], [1.47, 1.63, 23.62], [3.11, 3.27, 24.01], [-3.64, 3.65, 26.34], [-0.0, 3.26, 6.91], [-1.64, 1.63, 7.73], [-0.0, 3.27, 8.42], [-1.65, 1.64, 10.27], [-0.01, 3.27, 11.03], [-1.64, 1.64, 11.77], [-0.0, 3.27, 13.58], [-1.64, 1.64, 14.33], [-0.0, 3.27, 15.08], [-1.64, 1.64, 16.9], [-0.0, 3.27, 17.65], [-1.64, 1.64, 18.4], [-0.0, 3.27, 20.21], [-1.82, 1.64, 21.17], [-0.26, 3.29, 21.66], [-1.78, 1.65, 23.64], [-0.14, 3.28, 23.93], [-0.07, 0.13, 26.54], [-0.13, 4.28, 39.17], [-1.36, 2.18, 38.85], [-3.11, 2.58, 37.24], [-1.06, 3.75, 36.92], [-1.71, 1.97, 35.32], [0.34, 3.14, 35.0], [-1.41, 3.55, 33.39], [-2.64, 1.45, 33.07], [-0.02, 2.94, 31.46], [-2.34, 3.02, 31.14], [0.28, 4.52, 29.53], [-0.94, 2.41, 29.21], [-2.69, 2.82, 27.6], [-0.64, 3.99, 27.28], [-4.5, 3.19, 39.17], [-2.45, 4.36, 38.85], [-4.2, 4.76, 37.24], [-2.15, 5.93, 36.92], [-2.81, 4.16, 35.32], [-4.03, 2.05, 35.0], [-2.5, 5.73, 33.39], [-3.73, 3.63, 33.07], [-1.11, 5.12, 31.46], [-3.43, 5.2, 31.14], [-4.09, 3.42, 29.53], [-2.04, 4.6, 29.21], [-3.78, 5.0, 27.6], [-5.01, 2.9, 27.28], [0.96, 2.1, 39.17], [3.01, 3.27, 38.85], [1.26, 3.67, 37.24], [0.04, 1.57, 36.92], [2.65, 3.06, 35.32], [-5.12, 4.24, 35.0], [-0.32, 1.37, 33.39], [1.73, 2.54, 33.07], [-5.48, 4.03, 31.46], [-1.24, 0.84, 31.14], [1.37, 2.33, 29.53], [0.15, 0.23, 29.21], [1.67, 3.91, 27.6], [0.45, 1.81, 27.28]], "relaxed_positions_A": [[-3.28, 3.26, 6.91], [-1.64, 4.9, 7.73], [-3.27, 3.27, 8.42], [-1.65, 4.91, 10.27], [-3.28, 3.27, 11.03], [-1.64, 4.91, 11.77], [-3.27, 3.27, 13.58], [-1.64, 4.91, 14.33], [-3.27, 3.27, 15.08], [-1.64, 4.91, 16.9], [-3.27, 3.27, 17.65], [-1.64, 4.91, 18.4], [-3.27, 3.27, 20.21], [-1.77, 4.92, 21.07], [-3.45, 3.28, 21.67], [-1.75, 4.93, 23.73], [-3.39, 3.29, 23.96], [0.35, 3.29, 26.19], [-3.28, 6.54, 6.91], [-4.91, 4.9, 7.73], [-3.27, 6.54, 8.42], [1.62, 1.64, 10.27], [3.26, 3.27, 11.03], [1.64, 1.64, 11.77], [0.0, 0.0, 13.58], [1.64, 1.64, 14.33], [0.0, 0.0, 15.08], [1.64, 1.64, 16.9], [0.0, 0.0, 17.65], [1.64, 1.64, 18.4], [0.0, 0.0, 20.21], [1.5, 1.64, 21.16], [3.1, 3.26, 21.67], [1.51, 1.64, 23.6], [3.15, 3.28, 23.99], [-3.55, 3.57, 26.3], [-0.0, 3.26, 6.91], [-1.64, 1.63, 7.73], [-0.0, 3.27, 8.42], [-1.65, 1.64, 10.27], [-0.01, 3.27, 11.03], [-1.64, 1.64, 11.77], [0.0, 3.27, 13.58], [-1.64, 1.64, 14.33], [0.0, 3.27, 15.08], [-1.64, 1.64, 16.9], [0.0, 3.27, 17.65], [-1.64, 1.64, 18.4], [0.0, 3.27, 20.21], [-1.77, 1.64, 21.14], [-0.2, 3.3, 21.66], [-1.75, 1.65, 23.62], [-0.11, 3.29, 23.91], [-0.09, 0.11, 26.4], [-0.1, 4.26, 39.24], [-1.32, 2.16, 38.92], [-3.07, 2.56, 37.31], [-1.02, 3.74, 36.99], [-1.68, 1.96, 35.38], [0.37, 3.13, 35.06], [-1.38, 3.53, 33.45], [-2.6, 1.43, 33.13], [0.02, 2.88, 31.49], [-2.34, 3.03, 31.23], [0.3, 4.45, 29.57], [-0.94, 2.44, 29.3], [-2.64, 2.77, 27.71], [-0.78, 4.1, 27.39], [-4.46, 3.17, 39.24], [-2.41, 4.34, 38.92], [-4.16, 4.75, 37.31], [-2.11, 5.92, 36.99], [-2.77, 4.14, 35.38], [-3.99, 2.04, 35.06], [-2.47, 5.71, 33.45], [-3.69, 3.61, 33.13], [-1.09, 5.06, 31.51], [-3.44, 5.23, 31.23], [-4.06, 3.37, 29.59], [-2.09, 4.65, 29.34], [-3.68, 5.02, 27.57], [-5.0, 3.01, 27.39], [0.99, 2.08, 39.24], [3.04, 3.25, 38.92], [1.29, 3.66, 37.31], [0.07, 1.55, 36.99], [2.69, 3.05, 35.38], [-5.08, 4.22, 35.06], [-0.29, 1.35, 33.45], [1.76, 2.52, 33.13], [-5.44, 3.98, 31.51], [-1.26, 0.86, 31.23], [1.41, 2.26, 29.49], [0.12, 0.28, 29.34], [1.62, 3.85, 27.55], [0.31, 1.81, 27.34]], "largest_force_eV_per_A": 0.054}, "notes_on_the_results": {"warnings": ["The Fermi level has reached r²SCAN's own valence band, whose carriers hold it back, so the barriers are less sure. The edges are read just behind the relaxed atoms.", "The joined cell has rearranged, moving an atom of O in CaO₂ by 2.8 Å, and another search could end elsewhere.", "The crystals have begun to react or mix, and the values include that. These atoms have lost at least half of their shortest bonds to their own crystal, and are bonded to the other: 3 O of CaO₂ (from O to Co)."]}, "run_times": ["structure search with the learned potential PET-MAD and D3 (96 atoms): 216 s on 16 vCPUs (AMD EPYC).", "r²SCAN+rVV10 potentials and edges of a bulk crystal in our DFT code (3 atoms): 4 s on 16 vCPUs (AMD EPYC).", "HSE06 band edges of a bulk crystal in our DFT code (3 atoms): 6 s on 16 vCPUs (AMD EPYC).", "r²SCAN+rVV10 relaxation of a slab in our DFT code, 3 runs (42 to 96 atoms): 46 to 1,494 s each on 16 vCPUs (AMD EPYC).", "r²SCAN+rVV10 single point of a slab in our DFT code (96 atoms): 782 s on 60 vCPUs (AMD EPYC).", "r²SCAN+rVV10 single point of a slab in our DFT code, 2 runs (42 to 54 atoms): 46 to 221 s each on 16 vCPUs (AMD EPYC)."]}